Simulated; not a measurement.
{"property": "nucleation of a metal on a surface: a small cluster, flat against heaped", "metal": "Ru", "atoms": 5, "substrate": "monolayer WSe₂", "series": ["Ru clusters on monolayer WSe₂, by the number of atoms", "Clusters of 5 atoms on monolayer WSe₂, by the metal", "Clusters of 5 Ru atoms, by the substrate"], "slab": "It's one free-standing layer. Its cell has 48 atoms.", "method": "Plane-wave PAW DFT, with a dipole correction, a 2×2 k-mesh and 0.03 eV of Gaussian smearing, from which the energies are extrapolated to none. r²SCAN+rVV10 (cutoff 450 eV) chose the structures. PBEsol (420 eV) and rev-vdW-DF2 (420 eV) relaxed those again wherever they give a value, with no wider search. Each of these has its own lattice constant. In the DFT code each final energy had a search for lower electronic states with collinear spins, which doesn't try every magnetic order. There is no spin–orbit, zero-point or thermal term, and no vibrations were calculated. The free atom is in each method's lowest state, which needn't be the real atom's.", "search": "The learned potentials PET-MAD-S v1.6.0 and PET-OMat-S v1.0.0 (with D3) and a third one relaxed 510 random, grown and altered starts, and any that split or came within 4.3 Å of its periodic image was dropped. r²SCAN+rVV10 at 450 eV on a 1×1 k-mesh shifted off Γ began to relax 22 of their low structures, and went on with 8, of which 3 had the full settings. A potential also chose some of the relaxations' steps, but every structure here ends on DFT's own forces (at most 0.06 eV/Å, or 0.08 in the other relaxed methods).", "definitions": "A cluster is heaped if an atom sits on top of others, or stands over 1.2 Å above one and clearly further from the slab, so an upright one counts. Any other is called flat, and can be tilted, puckered or even three-dimensional. Either may be a saddle. One under which a bond of the slab has parted counts apart, as reacted. Reactions, alloying and defects weren't searched for. But for their difference, the energies are of the lower of flat and heaped, and a positive binding is a gain.", "known_errors": "This method missed our own marks against measurements. In r²SCAN+rVV10, dimers' binding on metals had a median error of 47% (0.09 eV; always guessing the measured median gives 34%), too strong in 6 of 14, with the right sign in 10 of 11 changes over 0.1 eV. Lone atoms' binding, nearly all on metals, had a median error of 26% (0.53 eV; always guessing the measured median gives 15%), too strong in 21 of 26, with the right sign in 48 of 62 changes over 0.1 eV. Whether the flat cluster of six is the lower gave the observed wetting in 50 of 59 pairs, and wrongly said 'wets' in 9 and 'does not wet' in 0, while guessing that metals alone are wetted gets 50. No nitride, silica or passivated face was among these. A search of twice the effort from another seed, on 25 random pairs of this sort, ended over 0.1 eV lower for 8 of 129 structures and as much higher for 1 (by at most 1.2 eV, or 11% of that one's binding against free atoms). It found 6 forms that the first hadn't, and missed 3. With a denser mesh (and a metal one layer thicker) or a wider sheet, the binding per atom of 12 clusters of four against free atoms moved by at most 0.09 eV (2%). Heaped less flat moved by at most 0.11 eV (10% of its mean size), but for one case whose new search missed the lowest heap, by 2.0 eV.", "doubts": ["Some of these results are doubtful; see the notes after them."], "energies_eV": {"heaped less flat, for the whole cluster (positive if flat is lower)": {"r²SCAN+rVV10": -1.71, "PBEsol": -1.89, "rev-vdW-DF2": -1.7}, "binding per atom, against lone adatoms": {"r²SCAN+rVV10": 1.44, "PBEsol": 1.61, "rev-vdW-DF2": 1.67}, "binding of the last atom, against a lone adatom": {"r²SCAN+rVV10": 2.26, "PBEsol": 2.28, "rev-vdW-DF2": 2.62}, "energy per atom over the bulk metal": {"r²SCAN+rVV10": 3.06, "PBEsol": 3.09, "rev-vdW-DF2": 2.97}, "binding per atom, against free atoms": {"r²SCAN+rVV10": 3.61, "PBEsol": 4.68, "rev-vdW-DF2": 4.19}, "binding against two clusters, of 3 and 2 atoms": {"r²SCAN+rVV10": 4.02, "PBEsol": 4.4, "rev-vdW-DF2": 4.42}}, "agreement_on_the_sign": {"heaped less flat, for the whole cluster (positive if flat is lower)": "all 3 methods agree", "binding per atom, against lone adatoms": "all 3 methods agree"}, "structures_in_r²SCAN+rVV10": {"surface_cell_ang": [[13.2, 0.0], [6.6, 11.43]], "flat": {"shape": "planar", "raised_atoms": 0, "distances_between_neighbours_ang": [2.25, 2.3, 2.31, 2.32, 2.42, 2.55, 3.25], "each_atom's_nearest_in_the_slab_ang": ["Se 2.36", "Se 2.48", "Se 2.38", "Se 2.60", "Se 2.47"], "heights_over_the_clean_slab's_highest_atom_but_H_ang": [2.25, 2.31, 2.31, 2.31, 2.28], "largest_move_of_a_slab_atom_but_H_ang": 0.12, "bader_charge_e": 0.38, "atoms'_Hirshfeld_moments_muB": [-0.1, 1.2, -1.0, -1.4, 1.4], "moment_of_the_cell_muB": 0.0, "highest_filled_and_lowest_empty_level_on_the_mesh_from_the_vacuum_eV": [-4.46, -4.03], "binding_within_the_cluster_lifted_off_and_frozen_eV": 12.94, "binding_of_that_frozen_cluster_to_the_slab_eV": 3.38, "distance_to_its_periodic_image_ang": 8.8, "atoms_from_its_middle_ang": ["Ru 1.09 0.72 -0.04", "Ru -1.41 0.26 0.02", "Ru -0.76 -1.95 0.02", "Ru 1.51 -1.49 0.02", "Ru -0.43 2.47 -0.01"], "nearest_slab_atoms_ang": ["Se 0.98 0.66 -2.40", "Se -0.73 -2.27 -2.34", "Se -0.69 3.47 -2.25", "Se -2.34 0.60 -2.26", "Se 2.57 -2.22 -2.24"]}, "heaped": {"shape": "three-dimensional", "raised_atoms": 2, "distances_between_neighbours_ang": [2.27, 2.3, 2.31, 2.33, 2.44, 2.63, 2.7, 3.18, 3.2, 3.29], "each_atom's_nearest_in_the_slab_ang": ["Se 2.58", "Se 4.08", "Se 2.44, Se 2.75", "Se 3.30", "Se 2.33, Se 2.40, Se 2.45"], "heights_over_the_clean_slab's_highest_atom_but_H_ang": [2.27, 3.7, 2.01, 3.1, 1.34], "largest_move_of_a_slab_atom_but_H_ang": 0.14, "bader_charge_e": 0.37, "atoms'_Hirshfeld_moments_muB": [-0.9, 1.6, -0.6, 1.7, 0.1], "moment_of_the_cell_muB": 2.0, "highest_filled_and_lowest_empty_level_on_the_mesh_from_the_vacuum_eV": [-3.98, -3.67], "binding_within_the_cluster_lifted_off_and_frozen_eV": 13.83, "binding_of_that_frozen_cluster_to_the_slab_eV": 4.21, "distance_to_its_periodic_image_ang": 10.2, "atoms_from_its_middle_ang": ["Ru -0.94 -1.31 -0.21", "Ru 0.81 -0.69 1.21", "Ru -1.56 0.86 -0.47", "Ru 0.38 1.48 0.62", "Ru 1.31 -0.34 -1.15"], "nearest_slab_atoms_ang": ["Se -0.25 0.70 -2.52", "Se 1.52 -2.34 -2.45", "Se 3.16 0.62 -2.44", "Se -1.78 -2.22 -2.48", "Se -3.42 0.63 -2.48", "W 1.53 -0.37 -4.15", "Se -1.80 3.47 -2.49"]}}, "lone_adatom": {"binding_against_the_free_atom_eV": {"r²SCAN+rVV10": 2.16, "PBEsol": 3.07, "rev-vdW-DF2": 2.52}, "in_r²SCAN+rVV10": {"each_atom's_nearest_in_the_slab_ang": ["Se 2.36, Se 2.36, Se 2.36"], "heights_over_the_clean_slab's_highest_atom_but_H_ang": [1.22], "largest_move_of_a_slab_atom_but_H_ang": 0.2, "bader_charge_e": 0.2, "atoms'_Hirshfeld_moments_muB": [1.4], "moment_of_the_cell_muB": 2.0, "highest_filled_and_lowest_empty_level_on_the_mesh_from_the_vacuum_eV": [-4.66, -3.79]}}, "free_atom's_unpaired_electrons": {"r²SCAN+rVV10": 4.0, "PBEsol": 4.0, "rev-vdW-DF2": 4.0, "HSE06+D3(BJ)": 4.0}, "bulk_metal_cohesive_energy_eV": {"r²SCAN+rVV10": 6.67, "PBEsol": 7.77, "rev-vdW-DF2": 7.16}, "clean_slab_in_r²SCAN+rVV10": {"band_edges_from_the_vacuum_on_a_3x3_mesh_through_Gamma_eV": [-5.35, -3.64]}, "other_runs": "Those of the lone adatom, the clean slab and the other references are in this pair's record of two atoms, and each smaller cluster's in its own.", "notes_on_the_results": {"doubts": ["With 2 Ru a reacted structure lies lower in r²SCAN+rVV10, so the intact ones that the energies use are only metastable."]}, "run_times": ["relaxations with a learned potential, and not DFT, 5 runs (53 atoms): 1 to 18 s each on one shared H100.", "search for a cluster's structures on the learned potential PET-MAD-S v1.6.0 (53 atoms): 372 s on 8 vCPUs (AMD EPYC).", "search for a cluster's structures on the learned potential PET-OMat-S v1.0.0 (53 atoms): 143 s on 8 vCPUs (Intel Xeon).", "r²SCAN+rVV10 points of a first look at a cluster, in the DFT code, 13 runs (53 atoms): 275 to 787 s each on 8 vCPUs (AMD EPYC).", "r²SCAN+rVV10 points of a first look at a cluster (first steps chosen on PET-MAD-S v1.6.0, corrected to them), in the DFT code, 6 runs (53 atoms): 354 to 753 s each on 8 vCPUs (AMD EPYC).", "r²SCAN+rVV10 points of a first look at a cluster (first steps chosen on PET-OMat-S v1.0.0, corrected to them), in the DFT code, 3 runs (53 atoms): 418 to 487 s each on 8 vCPUs (AMD EPYC).", "r²SCAN+rVV10 points that relax a cluster (first steps chosen on PET-MAD-S v1.6.0, corrected to them), in the DFT code, 2 runs (53 atoms): 250 to 447 s each on 8 vCPUs (AMD EPYC).", "r²SCAN+rVV10 points that relax a cluster (first steps chosen on PET-OMat-S v1.0.0, corrected to them), in the DFT code, 2 runs (53 atoms): 68 to 130 s each on 8 vCPUs (AMD EPYC).", "r²SCAN+rVV10 points that relax a cluster, in the DFT code, 4 runs (53 atoms): 128 to 410 s each on 8 vCPUs (AMD EPYC).", "r²SCAN+rVV10 points that relax a cluster, with the search for lower states (first steps chosen on PET-MAD-S v1.6.0, corrected to them), in the DFT code, 2 runs (53 atoms): 1,045 to 2,534 s each on 16 vCPUs (AMD EPYC).", "r²SCAN+rVV10 points that relax a cluster, with the search for lower states, in the DFT code (53 atoms): 1,100 s on 16 vCPUs (AMD EPYC).", "PBEsol points that relax a cluster, with the search for lower states (first steps chosen on PET-MAD-S v1.6.0, corrected to them), in the DFT code (53 atoms): 382 s on 16 vCPUs (AMD EPYC).", "rev-vdW-DF2 points that relax a cluster, with the search for lower states (first steps chosen on PET-MAD-S v1.6.0, corrected to them), in the DFT code (53 atoms): 444 s on 16 vCPUs (AMD EPYC).", "r²SCAN+rVV10 single points of a cluster lifted off its slab, with the search for lower states, in the DFT code, 2 runs (5 atoms): 301 to 811 s each on 8 vCPUs (AMD EPYC).", "PBEsol points that relax a cluster, with the search for lower states, in the DFT code (53 atoms): 782 s on 16 vCPUs (AMD EPYC).", "rev-vdW-DF2 points that relax a cluster, with the search for lower states, in the DFT code (53 atoms): 1,184 s on 16 vCPUs (AMD EPYC)."]}